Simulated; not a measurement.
{"material": "Pna2₁ BeSiN₂(010) on F-43m InSb(110)", "family": "junctions of semiconductors and insulators", "design": {"substrate": "InSb", "film": "BeSiN2", "fit": 1}, "method": "One abrupt interface between two stoichiometric slabs in vacuum, at 0 K, with the film strained to the substrate. Indices are on the axes of each space group's standard setting. Each crystal was relaxed beforehand in r²SCAN+rVV10 in VASP. The learned potential PET-MAD ranked its faces and endings, and with D3 chose the arrangement, and but for magnetic metals and some other magnets set the film's thinning and inner displacements and each slab's far face, which DFT holds as they are. r²SCAN+rVV10 in our DFT code (PAW, 480 eV, dipole correction) relaxed up to 6 Å on each side of the interface, and the same atoms of each slab alone, for up to three pairs of endings. The values are those of the pair with the highest work of separation less the cost of its two cuts, which is the potential's less what the bare slabs gain in DFT. Band edges are those of the unstrained bulk crystals in HSE06, plus any spin–orbit shift from r²SCAN in VASP, lined up by the atoms' potentials in each slab's middle, and followed to the interface along any field there.", "check_against_measurements": {"summary": "The valence offsets were compared with published measurements on 103 pairs, whatever face was measured, and the conduction offsets on 40, many of them derived from measured gaps. They were 0.91 and 0.93 eV off (root mean square). Half of the valence offsets were within 0.38 eV, but 19 missed by over 1 eV, and the worst by 3.9 eV. Sorted afterwards, those with a face that is said to be made neutral by a partly filled plane, or with a warning of a field, did no better than predicting no change, and those with a gap of over 6 eV were about 1.2 eV off. The work and the dipole are unchecked. About a fifth of the library was added after this comparison: most of its magnets, ordered alloys and semimetals, every crystal of over 24 atoms, and those with Pr, Nd or a noble gas.", "properties": {"valence offset": {"bar": "missed, with a mean error in a change of 0.92 eV, against a bar of 0.35 and 1.76 for predicting no change", "least_change_taken_as_resolved": "0.95 eV"}, "conduction offset": {"bar": "missed, with a mean error in a change of 0.70 eV, against a bar of 0.35 and 1.42 for predicting no change", "least_change_taken_as_resolved": "0.95 eV"}}}, "known_limit": "Our DFT code often warns that a k-mesh, which is shifted off Γ, lacks the crystal's symmetry. For 107 bulk crystals with that warning, the HSE06 gaps were within 0.1 eV of VASP's. Its effect on the slabs is untested.", "warnings": ["Nothing tests how far the two crystals would react in time, or whether this interface could be grown. Other faces, endings or oxygen contents can give very different values."], "caution": "Some of these results are doubtful; see the notes after them.", "substrate": {"formula": "InSb", "space_group": "F-43m", "lattice_lengths_A": [6.528, 6.528, 6.528], "face": "(110)", "cells_in_the_ending": 1, "outer_planes_before_relaxing": "InSb, InSb at 2.3 Å", "on_the_relaxed_bare_face": "each element's outermost atom lies at a depth of 0.0 Å for Sb and 0.8 Å for In", "hse06_gap_eV": 0.09, "r2scan_rvv10_gap_without_spin_orbit_coupling_eV": 0.09, "spin_orbit_coupling_included": true, "bare_ionisation_energy_eV": 4.59, "bare_electron_affinity_eV": 4.51}, "film": {"formula": "BeSiN2", "space_group": "Pna2_1", "lattice_lengths_A": [4.969, 5.739, 4.672], "face": "(010)", "cells_in_the_ending": 1, "outer_planes_before_relaxing": "BeSiN₂, BeSiN₂ at 1.5 Å, BeSiN₂ at 2.9 Å", "on_the_relaxed_bare_face": "each element's outermost atom lies at a depth of 0.0 Å for N, 0.2 Å for Be and 0.3 Å for Si", "note": "The lattice lengths are the unstrained crystal's, and the bare levels the strained film's.", "hse06_gap_eV": 6.5, "r2scan_rvv10_gap_without_spin_orbit_coupling_eV": 5.76, "spin_orbit_coupling_included": false, "bare_ionisation_energy_eV": 7.68, "bare_electron_affinity_eV": 1.18}, "fit": "4 cells of BeSiN₂(010) on 3 of InSb(110), with [001] along [1-10], in 90.4 Å² and 252 atoms; the film is strained by −1.2% and −1.5% in the plane and +0.7% along its normal", "values": {"valence_offset_eV": -2.39, "conduction_offset_eV": 4.02, "work_of_separation_J_per_m2": 0.68, "shortest_distance_across_A": 2.13, "interface_dipole_eV": 0.7, "alignment": "straddling (type I), with the lower conduction edge in InSb and the higher valence edge in InSb"}, "standard_errors": {}, "definitions": {"valence_offset_eV": "The film's valence edge less the substrate's.", "conduction_offset_eV": "The film's conduction edge less the substrate's.", "work_of_separation_J_per_m2": "The energy to part the interface into two relaxed slabs, with the film still strained.", "shortest_distance_across_A": "The shortest distance between an atom of the substrate and one of the film.", "interface_dipole_eV": "How far joining raises the film's levels against the substrate's, from where a common vacuum level puts them."}, "search": ["the learned potential PET-MAD, with D3's dispersion, relaxed 32 placings of 2 pairs of endings, and has a work of separation of 0.68 J/m² for this one", "InSb ends, before relaxing and in one cell of its face, in InSb, InSb at 2.3 Å", "BeSiN₂ ends, before relaxing and in one cell of its face, in BeSiN₂, BeSiN₂ at 1.5 Å, BeSiN₂ at 2.9 Å"], "other_endings": ["in the same DFT with BeSiN₂ ending in another arrangement of the same planes, which ranks 0.26 J/m² behind: valence offset −2.82 eV, conduction offset +3.60 eV, dipole +0.18 eV and work of separation 0.48 J/m², with a bare ionisation energy of 7.58 eV for BeSiN₂ and N–In nearest across (its joined cell's furthest atom, of Sb, moved 2.43 Å; less sure, for next to no gap in the joined cell and a rearranged joined cell)"], "bonding": "shortest distance across 2.13 Å (N–Sb, the film's atom first); contacts within 1.17 times their covalent radii and 0.7 Å of both atoms' shortest: N–Sb 2.2 per nm² at 2.13–2.42 Å, N–In 2.2 per nm² at 2.28–2.35 Å, Si–In 1.1 per nm² at 2.54 Å, Si–Sb 3.3 per nm² at 2.58–2.72 Å, Be–In 1.1 per nm² at 2.72 Å", "structure": {"cell_A": [[4.616, 0.0, 0.0], [0.0, 19.583, 0.0], [0.0, 0.0, 53.76]], "symbols": "In Sb In Sb In Sb In Sb In Sb In Sb In Sb In Sb In Sb In Sb In Sb In Sb In Sb In Sb In Sb In Sb In Sb In Sb In Sb In Sb In Sb In Sb In Sb In Sb In Sb In Sb In Sb In Sb In Sb In Sb N Be Si N N Si Be N N Be Si N N Si Be N N Be Si N N Si Be N N Be Si N N Si Be N N Be Si N N Si Be N N Be Si N N Si Be N N Be Si N N Si Be N N Be Si N N Si Be N N Be Si N N Si Be N N Be Si N N Si Be N N Be Si N N Si Be N N Be Si N N Si Be N N Be Si N N Si Be N N Be Si N N Si Be N N Be Si N N Si Be N N Be Si N N Si Be N N Be Si N N Si Be N N Be Si N N Si Be N N Be Si N N Si Be N N Be Si N N Si Be N N Be Si N N Si Be N N Be Si N N Si Be N N Be Si N N Si Be N N Be Si N N Si Be N", "substrate_atoms": 60, "positions_from_the_learned_potential_A": [[2.3, 3.73, 8.22], [0.0, 5.1, 7.41], [0.01, 19.53, 9.91], [2.31, 1.58, 10.0], [2.31, 3.26, 12.28], [0.0, 4.9, 12.28], [0.0, 0.0, 14.58], [2.31, 1.63, 14.58], [2.31, 3.26, 16.89], [0.0, 4.9, 16.89], [0.0, 0.0, 19.2], [2.31, 1.63, 19.2], [2.31, 3.26, 21.51], [0.0, 4.9, 21.51], [0.0, 0.0, 23.81], [2.31, 1.63, 23.81], [2.15, 3.15, 26.12], [4.47, 4.72, 26.04], [0.6, 0.41, 27.88], [2.92, 1.9, 28.72], [2.3, 10.26, 8.22], [0.0, 11.63, 7.41], [0.01, 6.47, 9.91], [2.31, 8.11, 10.0], [2.31, 9.79, 12.28], [0.0, 11.42, 12.28], [0.0, 6.53, 14.58], [2.31, 8.16, 14.58], [2.31, 9.79, 16.89], [0.0, 11.42, 16.89], [0.0, 6.53, 19.2], [2.31, 8.16, 19.2], [2.31, 9.79, 21.51], [0.0, 11.42, 21.51], [0.0, 6.53, 23.81], [2.31, 8.16, 23.81], [2.24, 9.76, 26.11], [4.54, 11.43, 26.25], [4.09, 6.28, 28.31], [1.93, 7.88, 28.13], [2.3, 16.79, 8.22], [0.0, 18.15, 7.41], [0.01, 13.0, 9.91], [2.31, 14.64, 10.0], [2.31, 16.32, 12.28], [0.0, 17.95, 12.28], [0.0, 13.06, 14.58], [2.31, 14.69, 14.58], [2.31, 16.32, 16.89], [0.0, 17.95, 16.89], [0.0, 13.06, 19.2], [2.31, 14.69, 19.2], [2.31, 16.32, 21.51], [0.0, 17.95, 21.51], [0.0, 13.06, 23.81], [2.31, 14.69, 23.81], [2.77, 16.26, 26.19], [0.43, 17.93, 26.0], [3.4, 12.14, 28.76], [2.06, 16.44, 28.95], [3.15, 17.87, 46.35], [0.09, 17.69, 46.13], [2.44, 16.43, 46.1], [0.81, 16.2, 46.28], [3.1, 0.7, 44.92], [0.22, 0.66, 44.92], [2.53, 18.66, 44.97], [0.78, 18.62, 44.88], [0.77, 16.16, 43.46], [2.52, 16.18, 43.41], [0.22, 17.79, 43.44], [3.1, 17.84, 43.43], [0.79, 18.6, 42.02], [2.52, 18.64, 42.01], [0.21, 0.67, 42.01], [3.08, 0.68, 41.99], [3.08, 17.82, 40.58], [0.21, 17.81, 40.57], [2.52, 16.19, 40.56], [0.79, 16.15, 40.55], [3.09, 0.7, 39.14], [0.22, 0.66, 39.12], [2.52, 18.62, 39.12], [0.77, 18.61, 39.1], [0.77, 16.17, 37.69], [2.52, 16.17, 37.68], [0.22, 17.79, 37.67], [3.09, 17.84, 37.66], [0.79, 18.59, 36.25], [2.52, 18.64, 36.23], [0.21, 0.67, 36.23], [3.08, 0.68, 36.21], [3.07, 17.81, 34.81], [0.2, 17.8, 34.81], [2.52, 16.19, 34.8], [0.79, 16.15, 34.78], [3.1, 0.69, 33.39], [0.21, 0.65, 33.41], [2.5, 18.61, 33.37], [0.76, 18.6, 33.35], [0.77, 16.17, 31.93], [2.52, 16.17, 31.92], [0.19, 17.79, 31.91], [3.08, 17.81, 31.89], [0.75, 18.7, 30.54], [2.45, 18.6, 30.47], [0.08, 0.53, 30.85], [3.11, 0.62, 30.5], [3.15, 3.18, 46.35], [0.09, 3.0, 46.13], [2.44, 1.74, 46.1], [0.81, 1.51, 46.28], [3.1, 5.59, 44.92], [0.22, 5.55, 44.92], [2.53, 3.97, 44.97], [0.78, 3.93, 44.88], [0.77, 1.47, 43.46], [2.52, 1.49, 43.41], [0.22, 3.11, 43.44], [3.1, 3.15, 43.43], [0.79, 3.91, 42.02], [2.52, 3.95, 42.01], [0.21, 5.57, 42.01], [3.08, 5.58, 41.99], [3.08, 3.13, 40.58], [0.21, 3.12, 40.57], [2.52, 1.5, 40.56], [0.79, 1.46, 40.55], [3.09, 5.6, 39.14], [0.22, 5.55, 39.12], [2.52, 3.93, 39.12], [0.77, 3.93, 39.1], [0.77, 1.48, 37.69], [2.52, 1.49, 37.68], [0.22, 3.11, 37.67], [3.09, 3.15, 37.66], [0.79, 3.91, 36.25], [2.52, 3.95, 36.23], [0.21, 5.57, 36.23], [3.08, 5.58, 36.21], [3.08, 3.13, 34.8], [0.21, 3.13, 34.81], [2.52, 1.51, 34.8], [0.79, 1.47, 34.8], [3.12, 5.61, 33.34], [0.23, 5.56, 33.37], [2.54, 3.94, 33.36], [0.79, 3.93, 33.35], [0.79, 1.48, 31.98], [2.52, 1.47, 31.93], [0.26, 3.1, 31.92], [3.14, 3.11, 31.88], [0.87, 3.92, 30.54], [2.56, 3.95, 30.48], [0.18, 5.36, 30.79], [3.25, 5.49, 30.32], [3.15, 8.08, 46.35], [0.09, 7.9, 46.13], [2.44, 6.64, 46.1], [0.81, 6.41, 46.28], [3.1, 10.49, 44.92], [0.22, 10.45, 44.92], [2.53, 8.87, 44.97], [0.78, 8.82, 44.88], [0.77, 6.37, 43.46], [2.52, 6.39, 43.41], [0.22, 8.0, 43.44], [3.1, 8.05, 43.43], [0.79, 8.81, 42.02], [2.52, 8.85, 42.01], [0.21, 10.47, 42.01], [3.08, 10.47, 41.99], [3.08, 8.02, 40.58], [0.21, 8.02, 40.57], [2.52, 6.4, 40.56], [0.79, 6.35, 40.55], [3.09, 10.49, 39.14], [0.22, 10.45, 39.12], [2.52, 8.83, 39.12], [0.77, 8.82, 39.1], [0.77, 6.37, 37.69], [2.52, 6.38, 37.68], [0.22, 8.0, 37.67], [3.09, 8.05, 37.66], [0.79, 8.8, 36.25], [2.52, 8.85, 36.23], [0.21, 10.47, 36.23], [3.08, 10.47, 36.21], [3.08, 8.03, 34.8], [0.21, 8.02, 34.8], [2.53, 6.4, 34.78], [0.8, 6.36, 34.78], [3.09, 10.49, 33.36], [0.21, 10.45, 33.39], [2.5, 8.83, 33.34], [0.75, 8.81, 33.36], [0.8, 6.38, 31.92], [2.55, 6.41, 31.8], [0.21, 8.02, 31.9], [3.09, 8.05, 31.79], [0.76, 8.93, 30.6], [2.45, 8.97, 30.41], [0.06, 10.34, 30.8], [3.13, 10.55, 30.39], [3.15, 12.97, 46.35], [0.09, 12.8, 46.13], [2.44, 11.53, 46.1], [0.81, 11.31, 46.28], [3.1, 15.38, 44.92], [0.22, 15.34, 44.92], [2.53, 13.76, 44.97], [0.78, 13.72, 44.88], [0.77, 11.26, 43.46], [2.52, 11.28, 43.41], [0.22, 12.9, 43.44], [3.1, 12.94, 43.43], [0.79, 13.7, 42.02], [2.52, 13.74, 42.01], [0.21, 15.36, 42.01], [3.08, 15.37, 41.99], [3.08, 12.92, 40.58], [0.21, 12.91, 40.57], [2.52, 11.29, 40.56], [0.79, 11.25, 40.55], [3.09, 15.39, 39.14], [0.22, 15.34, 39.12], [2.52, 13.72, 39.12], [0.77, 13.72, 39.1], [0.77, 11.27, 37.69], [2.52, 11.28, 37.68], [0.22, 12.9, 37.67], [3.09, 12.94, 37.66], [0.79, 13.7, 36.25], [2.52, 13.74, 36.23], [0.21, 15.36, 36.23], [3.08, 15.37, 36.21], [3.08, 12.92, 34.81], [0.21, 12.92, 34.8], [2.52, 11.29, 34.79], [0.79, 11.26, 34.79], [3.09, 15.39, 33.37], [0.21, 15.35, 33.37], [2.51, 13.73, 33.37], [0.76, 13.73, 33.35], [0.77, 11.3, 31.96], [2.51, 11.3, 31.87], [0.2, 12.92, 31.92], [3.09, 12.95, 31.9], [0.76, 13.72, 30.51], [2.46, 13.78, 30.5], [0.17, 15.29, 30.55], [3.12, 15.37, 30.44]], "relaxed_positions_A": [[2.3, 3.73, 8.22], [0.0, 5.1, 7.41], [0.01, 19.53, 9.91], [2.31, 1.58, 10.0], [2.31, 3.26, 12.28], [0.0, 4.9, 12.28], [0.0, 0.0, 14.58], [2.31, 1.63, 14.58], [2.31, 3.26, 16.89], [0.0, 4.9, 16.89], [0.0, 0.0, 19.2], [2.31, 1.63, 19.2], [2.31, 3.26, 21.51], [0.0, 4.9, 21.51], [0.0, 0.0, 23.81], [2.31, 1.63, 23.81], [2.24, 3.18, 26.11], [4.56, 4.74, 25.97], [0.41, 0.38, 27.98], [2.73, 1.91, 28.6], [2.3, 10.26, 8.22], [0.0, 11.63, 7.41], [0.01, 6.47, 9.91], [2.31, 8.11, 10.0], [2.31, 9.79, 12.28], [0.0, 11.42, 12.28], [0.0, 6.53, 14.58], [2.31, 8.16, 14.58], [2.31, 9.79, 16.89], [0.0, 11.42, 16.89], [0.0, 6.53, 19.2], [2.31, 8.16, 19.2], [2.31, 9.79, 21.51], [0.0, 11.42, 21.51], [0.0, 6.53, 23.81], [2.31, 8.16, 23.81], [2.2, 9.73, 26.12], [4.51, 11.41, 26.28], [4.11, 6.19, 28.3], [1.97, 7.81, 28.16], [2.3, 16.79, 8.22], [0.0, 18.15, 7.41], [0.01, 13.0, 9.91], [2.31, 14.64, 10.0], [2.31, 16.32, 12.28], [0.0, 17.95, 12.28], [0.0, 13.06, 14.58], [2.31, 14.69, 14.58], [2.31, 16.32, 16.89], [0.0, 17.95, 16.89], [0.0, 13.06, 19.2], [2.31, 14.69, 19.2], [2.31, 16.32, 21.51], [0.0, 17.95, 21.51], [0.0, 13.06, 23.81], [2.31, 14.69, 23.81], [2.78, 16.28, 26.22], [0.44, 17.96, 26.02], [3.37, 12.08, 28.81], [2.05, 16.41, 28.98], [3.13, 17.8, 46.42], [0.07, 17.63, 46.2], [2.42, 16.37, 46.16], [0.79, 16.14, 46.35], [3.08, 0.63, 44.98], [0.2, 0.59, 44.98], [2.51, 18.6, 45.03], [0.75, 18.55, 44.94], [0.74, 16.1, 43.53], [2.49, 16.12, 43.47], [0.19, 17.73, 43.5], [3.08, 17.77, 43.49], [0.77, 18.54, 42.08], [2.5, 18.58, 42.07], [0.19, 0.61, 42.07], [3.05, 0.62, 42.05], [3.06, 17.75, 40.65], [0.19, 17.75, 40.63], [2.5, 16.13, 40.63], [0.76, 16.08, 40.61], [3.07, 0.64, 39.2], [0.19, 0.6, 39.18], [2.49, 18.56, 39.18], [0.75, 18.55, 39.16], [0.75, 16.1, 37.76], [2.49, 16.11, 37.74], [0.19, 17.73, 37.74], [3.07, 17.78, 37.72], [0.76, 18.53, 36.31], [2.5, 18.58, 36.29], [0.19, 0.61, 36.29], [3.05, 0.62, 36.27], [3.05, 17.75, 34.87], [0.18, 17.74, 34.86], [2.49, 16.13, 34.85], [0.76, 16.09, 34.84], [3.07, 0.63, 33.44], [0.19, 0.59, 33.45], [2.48, 18.55, 33.41], [0.73, 18.54, 33.41], [0.74, 16.1, 31.98], [2.49, 16.1, 31.97], [0.17, 17.73, 31.96], [3.05, 17.73, 31.95], [0.74, 18.63, 30.61], [2.44, 18.58, 30.55], [0.06, 0.49, 30.86], [3.11, 0.56, 30.57], [3.13, 3.12, 46.42], [0.07, 2.94, 46.2], [2.42, 1.68, 46.16], [0.79, 1.45, 46.35], [3.08, 5.53, 44.98], [0.2, 5.49, 44.98], [2.51, 3.91, 45.03], [0.75, 3.87, 44.94], [0.74, 1.41, 43.53], [2.49, 1.43, 43.47], [0.19, 3.05, 43.5], [3.08, 3.09, 43.49], [0.77, 3.85, 42.08], [2.5, 3.89, 42.07], [0.19, 5.51, 42.07], [3.05, 5.52, 42.05], [3.06, 3.07, 40.65], [0.19, 3.06, 40.63], [2.5, 1.44, 40.63], [0.76, 1.4, 40.61], [3.07, 5.54, 39.2], [0.19, 5.49, 39.18], [2.49, 3.87, 39.18], [0.75, 3.87, 39.16], [0.75, 1.42, 37.76], [2.49, 1.42, 37.74], [0.19, 3.04, 37.74], [3.07, 3.09, 37.72], [0.76, 3.84, 36.31], [2.5, 3.89, 36.29], [0.19, 5.51, 36.29], [3.05, 5.52, 36.27], [3.06, 3.07, 34.86], [0.19, 3.07, 34.85], [2.5, 1.44, 34.85], [0.77, 1.41, 34.86], [3.09, 5.55, 33.38], [0.22, 5.5, 33.41], [2.52, 3.88, 33.38], [0.76, 3.87, 33.4], [0.78, 1.42, 32.02], [2.51, 1.4, 31.95], [0.24, 3.04, 31.96], [3.11, 3.05, 31.92], [0.84, 3.88, 30.59], [2.53, 3.86, 30.47], [0.15, 5.32, 30.79], [3.22, 5.43, 30.34], [3.13, 8.01, 46.42], [0.07, 7.84, 46.2], [2.42, 6.58, 46.16], [0.79, 6.35, 46.35], [3.08, 10.42, 44.98], [0.2, 10.39, 44.98], [2.51, 8.8, 45.03], [0.75, 8.76, 44.94], [0.74, 6.31, 43.53], [2.49, 6.33, 43.47], [0.19, 7.94, 43.5], [3.08, 7.98, 43.49], [0.77, 8.75, 42.08], [2.5, 8.78, 42.07], [0.19, 10.4, 42.07], [3.05, 10.41, 42.05], [3.06, 7.96, 40.65], [0.19, 7.96, 40.63], [2.5, 6.34, 40.63], [0.76, 6.29, 40.61], [3.07, 10.43, 39.2], [0.19, 10.39, 39.18], [2.49, 8.77, 39.18], [0.75, 8.76, 39.16], [0.75, 6.31, 37.76], [2.49, 6.32, 37.74], [0.19, 7.94, 37.74], [3.07, 7.98, 37.72], [0.76, 8.74, 36.31], [2.5, 8.78, 36.29], [0.19, 10.4, 36.29], [3.05, 10.41, 36.27], [3.05, 7.97, 34.85], [0.19, 7.96, 34.85], [2.51, 6.33, 34.83], [0.77, 6.3, 34.83], [3.06, 10.43, 33.41], [0.18, 10.39, 33.43], [2.48, 8.77, 33.37], [0.73, 8.75, 33.41], [0.77, 6.33, 31.96], [2.52, 6.34, 31.83], [0.18, 7.96, 31.93], [3.06, 7.99, 31.83], [0.74, 8.89, 30.65], [2.43, 8.92, 30.44], [0.05, 10.31, 30.82], [3.1, 10.5, 30.43], [3.13, 12.91, 46.42], [0.07, 12.73, 46.2], [2.42, 11.47, 46.16], [0.79, 11.24, 46.35], [3.08, 15.32, 44.98], [0.2, 15.28, 44.98], [2.51, 13.7, 45.03], [0.75, 13.66, 44.94], [0.74, 11.2, 43.53], [2.49, 11.22, 43.47], [0.19, 12.84, 43.5], [3.08, 12.88, 43.49], [0.77, 13.64, 42.08], [2.5, 13.68, 42.07], [0.19, 15.3, 42.07], [3.05, 15.31, 42.05], [3.06, 12.86, 40.65], [0.19, 12.85, 40.63], [2.5, 11.23, 40.63], [0.76, 11.19, 40.61], [3.07, 15.33, 39.2], [0.19, 15.28, 39.18], [2.49, 13.66, 39.18], [0.75, 13.66, 39.16], [0.75, 11.21, 37.76], [2.49, 11.22, 37.74], [0.19, 12.84, 37.74], [3.07, 12.88, 37.72], [0.76, 13.64, 36.31], [2.5, 13.68, 36.29], [0.19, 15.3, 36.29], [3.05, 15.31, 36.27], [3.05, 12.86, 34.86], [0.18, 12.85, 34.86], [2.49, 11.23, 34.84], [0.76, 11.19, 34.85], [3.06, 15.32, 33.43], [0.18, 15.29, 33.42], [2.48, 13.67, 33.41], [0.73, 13.66, 33.41], [0.74, 11.24, 32.01], [2.48, 11.25, 31.92], [0.17, 12.87, 31.97], [3.04, 12.9, 31.94], [0.72, 13.66, 30.56], [2.43, 13.71, 30.52], [0.12, 15.23, 30.61], [3.07, 15.3, 30.48]], "largest_force_eV_per_A": 0.065}, "notes_on_the_results": {"warnings": ["r²SCAN inverts InSb's bands, at least with spin–orbit coupling, so its shifts are those of its p and s levels at Γ, which were told apart once beforehand. Its edges are less sure for that.", "The joined cell has rearranged, moving an atom of Sb in InSb by 1.8 Å, and another search could end elsewhere.", "The crystals have begun to react or mix, and the values include that. These atoms have lost at least half of their shortest bonds to their own crystal, and are bonded to the other: 1 In of InSb (from Sb to N) and 1 Sb of InSb (from In to N)."]}, "run_times": ["structure search with the learned potential PET-MAD and D3 (252 atoms): 665 s on 16 vCPUs (Intel Xeon).", "r²SCAN+rVV10 potentials and edges of a bulk crystal in our DFT code, 2 runs (2 to 16 atoms): 5 to 6 s each on 16 vCPUs (AMD EPYC).", "HSE06 band edges of a bulk crystal in our DFT code, 2 runs (2 to 16 atoms): 6 to 7 s each on 16 vCPUs (AMD EPYC).", "r²SCAN+rVV10 relaxation of a slab in our DFT code, 5 runs (60 to 252 atoms): 111 to 3,223 s each on 16 vCPUs (AMD EPYC).", "r²SCAN+rVV10 single point of a slab in our DFT code, 5 runs (60 to 252 atoms): 85 to 631 s each on 16 vCPUs (AMD EPYC)."]}